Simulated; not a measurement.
{"formula": "K2BO2(OH)", "space_group": "Pnma", "property": "orbital make-up of the electronic states", "method": {"name": "r²SCAN, with Löwdin's projections of the states", "program": "our DFT code", "known_error": "In our tests on 61 crystals, our DFT code and VASP agreed within 0.05 eV on a centre and 1 point on a share nine times in ten, but another choice of orbitals often changes a share by 10 to 60% of itself, and typically moves a centre by 0.1 eV, or by 0.3 for an early metal's d and 0.7 for a metal's p."}, "notes": ["Our DFT code projects the states on free atoms' orbitals, made orthogonal by Löwdin's method, and our own script averages over energy, so counts and shares are approximate.", "A shell's centre is the mean energy of the middle 80% of its filled states, over all its element's atoms, and its marks are the means around their 10% and 90% points. Its count includes its share of the bonds, so a formally empty shell has one too.", "What a shell has below the lowest energy that is counted, as in the 2s bands of N, O and F, is left out, so its count can be short.", "Energies are from the valence-band top, and states are counted down to −12 eV, or −17 for K 3p. A shell may have gaps between its marks, so its centre is a mean and needn't be a level. Weight in a distant band can pull a mark far out, and the centre too.", "The shares of the highest filled and the lowest empty state are means over any states that are degenerate with them. Those within 0.3 eV can differ, since a flatter band nearby can outweigh that state.", "The remaining notes are on the crystal's structure and ground state.", "The gap in r²SCAN is typically 20 to 30% too narrow, by our tests."], "caution": "Some of these results are doubtful; see the notes after them.", "structure": {"cell": {"a": 9.178, "b": 4.097, "c": 10.561}, "sites": [["K", "4c", 0.0643, 0.25, 0.1148], ["K", "4c", 0.1678, 0.25, 0.4428], ["H", "4c", 0.4267, 0.25, 0.7715], ["B", "4c", 0.1505, 0.25, 0.7509], ["O", "4c", 0.0175, 0.25, 0.675], ["O", "4c", 0.1379, 0.25, 0.8784], ["O", "4c", 0.2764, 0.25, 0.6841]], "relaxed_in": "r²SCAN", "starting_structure": "a guess, made by putting other elements into another crystal's structure, and relaxing or resizing it with learned potentials"}, "values": {"filled_shells": {"K 3p": {"electrons_per_atom": 6.0, "centre_eV": -12.19, "lower_mark_eV": -12.5, "upper_mark_eV": -11.8}, "H 1s": {"electrons_per_atom": 0.4, "centre_eV": -6.89, "lower_mark_eV": -7.9, "upper_mark_eV": -3.2}, "B 2p": {"electrons_per_atom": 1.1, "centre_eV": -3.87, "lower_mark_eV": -6.5, "upper_mark_eV": -2.4}, "O 2p": {"electrons_per_atom": 5.1, "centre_eV": -2.42, "lower_mark_eV": -5.9, "upper_mark_eV": -0.4}}, "shares_within_0.3_eV_of_the_valence_band_top_percent": {"O 2p": 97, "the rest": 3}, "shares_within_0.3_eV_of_the_conduction_band_bottom_percent": {"O 2p": 2, "the rest": 98}, "shares_of_the_highest_filled_state_percent": {"O 2p": 98, "the rest": 2}, "shares_of_the_lowest_empty_state_percent": {"the rest": 99}}, "ground_state": {"method": "r²SCAN", "program": "our DFT code", "energy_above_hull_meV_per_atom": 0, "magnetic_order": "none"}, "notes_on_the_results": {"notes": ["The highest energy at which K 3p holds most of the states is −11.73 eV, and the next band begins 3.75 eV above that.", "The rest of the states lies in shells that aren't named, such as most elements' outer s, or in no orbital, as between the atoms. At the conduction-band bottom it is so large that the named shells are a poor description. Most metals' empty p shells aren't projected on, so their neighbours' counts and shares take in part of that weight."]}, "run_times": {"this_property": ["Our DFT code, r²SCAN single point with density of states (28 atoms, 54 k-points, 504-point k-mesh for the density of states): 71 s on 16 vCPUs (Intel Xeon)."]}}